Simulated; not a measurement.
{"material": "P-62m TaN(11-20) on Pnma InSbS₃(001)", "family": "metals on semiconductors and insulators", "design": {"substrate": "InSbS3", "film": "TaN", "fit": 1}, "method": "One abrupt interface between two stoichiometric slabs in vacuum, at 0 K, with the film strained to the substrate. Indices are on the axes of each space group's standard setting. Each crystal was relaxed beforehand in r²SCAN+rVV10 in VASP. The learned potential PET-MAD ranked its faces and endings, and with D3 chose the arrangement, and but for magnetic metals and some other magnets set the film's thinning and inner displacements and each slab's far face, which DFT holds as they are. r²SCAN+rVV10 in our DFT code (PAW, 480 eV, dipole correction) relaxed up to 6 Å on each side of the interface, and the same atoms of each slab alone, for up to three pairs of endings. The values are those of the pair with the highest work of separation less the cost of its two cuts, which is the potential's. That pair's bare film is then compared, by its shape, with a table, made once beforehand, of the substrates that this library's calculations relaxed for the same cut of its face. Here the most like of them lies clearly above the lowest in a cell that tiles this one, of those with no more paired anions. So the film is also started from that lowest slab, strained to fit, and relaxed and run in the same way as the search's. It ends 0.35 J/m² lower, so the work of separation, the film's bare levels and the dipole are that film's. Band edges are those of the unstrained bulk crystals in HSE06, plus any spin–orbit shift, lined up by the atoms' potentials in each slab's middle, and followed to the interface along any field there. The spin–orbit shifts of InSbS₃ are from r²SCAN in VASP.", "check_against_measurements": {"summary": "The barriers were compared with published measurements on 249 pairs, whatever face was measured and with a pair's two barriers related by its measured gap, and were 0.45 eV off for electrons and 0.53 for holes (root mean square), with the largest misses on wide gaps. Their differences between two substrates under one metal beat predicting none, though for electrons only narrowly without the gaps of over 5 eV, but those between two metals on one substrate didn't: they were 0.44 eV off against 0.38, though 70% of those measured at 0.2 eV or more had the right sign. The works were compared with those of 62 pairs, mostly from liquid drops on ceramics or glass and then raised by 28% (the median by which the solid metals' calculated surface energies exceed their liquids' measured surface tensions), and were 0.76 J/m² too high on average, most of all on nitrides, SiC and diamond, and their differences were worse than predicting none (1.04 against 0.54 J/m²). The dipole is unchecked. Where two metals' barriers were calculated to differ by 0.65 eV or more, the measured difference was typically a third of that, so a ranking of metals is the calculation's, and may not hold in real contacts. The 25 electron barriers that were calculated at 0.6 eV or less, with 1.5 eV or more for holes, were 0.5 eV too low on average. About a fifth of the library was added after this comparison: most of its magnets, ordered alloys and semimetals, every crystal of over 24 atoms, and those with Pr, Nd or a noble gas. Eleven electron barriers with those metals, seven of them Cr's, were then 0.77 eV off, or 0.43 without Cr on BN, which was 2.2 eV too low. Three more were stopped unfinished.", "properties": {"electron barrier": {"bar": "missed, with an error in a change of substrate of 0.63 eV, against a bar of 0.40 and 1.31 for predicting no change", "least_change_taken_as_resolved": "0.65 eV"}, "hole barrier": {"bar": "missed, with an error in a change of substrate of 0.80 eV, against a bar of 0.40 and 1.71 for predicting no change", "least_change_taken_as_resolved": "0.8 eV"}}, "failed": {"a barrier's change between two metals on one substrate": "an error of 0.44 eV, against a bar of 0.40 and 0.38 for predicting no change", "work of separation": "an error in a change of 1.04 J/m², against a bar of 0.45 and 0.54 for predicting no change"}}, "known_limit": "Against measurements of liquid metals on crystals with a gap, this method's works of separation did worse than predicting no change. They are those of ideal, clean faces, and can be many times the measured ones, above all on diamond, SiC and nitrides.", "warnings": ["Nothing tests how far the two crystals would react in time, or whether this interface could be grown. Other faces, endings or oxygen contents can give very different values."], "caution": "Some of these results are doubtful; see the notes after them.", "substrate": {"formula": "InSbS3", "space_group": "Pnma", "lattice_lengths_A": [9.315, 3.827, 13.332], "face": "(001)", "cells_in_the_ending": 1, "outer_planes_before_relaxing": "S, Sb at 0.8 Å, S at 1.2 Å, In at 2.2 Å", "on_the_relaxed_bare_face": "each element's outermost atom lies at a depth of 0.0 Å for S, 0.9 Å for Sb and 2.0 Å for In", "hse06_gap_eV": 2.14, "r2scan_rvv10_gap_without_spin_orbit_coupling_eV": 1.7, "spin_orbit_coupling_included": true, "bare_ionisation_energy_eV": 6.53, "bare_electron_affinity_eV": 4.39}, "film": {"formula": "TaN", "space_group": "P-62m", "lattice_lengths_A": [5.193, 5.193, 2.905], "face": "(11-20)", "cells_in_the_ending": 1, "outer_planes_before_relaxing": "N₂, N at 0.5 Å, Ta₃ at 1.0 Å, N₂ at 2.6 Å", "on_the_relaxed_bare_face": "each element's outermost atom lies at a depth of 0.0 Å for N and 0.6 Å for Ta", "note": "The lattice lengths are the unstrained crystal's, and the bare levels the strained film's.", "bare_work_function_eV": 5.05}, "fit": "4 cells of TaN(11-20) on 3 of InSbS₃(001), with [1-100] along [100], in 106.9 Å² and 210 atoms; the film is strained by +3.6% and −1.2% in the plane and −1.3% along its normal", "values": {"electron_barrier_eV": null, "hole_barrier_eV": null, "work_of_separation_J_per_m2": null, "shortest_distance_across_A": 2.24, "interface_dipole_eV": null}, "standard_errors": {}, "definitions": {"electron_barrier_eV": "The substrate's conduction edge less the Fermi level.", "hole_barrier_eV": "The Fermi level less the substrate's valence edge.", "work_of_separation_J_per_m2": "The energy to part the interface into two relaxed slabs, with the film still strained.", "shortest_distance_across_A": "The shortest distance between an atom of the substrate and one of the film.", "interface_dipole_eV": "How far joining raises the film's levels against the substrate's, from where a common vacuum level puts them."}, "search": ["InSbS₃ ends, before relaxing and in one cell of its face, in S, Sb at 0.8 Å, S at 1.2 Å, In at 2.2 Å", "TaN ends, before relaxing and in one cell of its face, in N₂, N at 0.5 Å, Ta₃ at 1.0 Å, N₂ at 2.6 Å"], "other_endings": [], "bonding": "shortest distance across 2.24 Å (N–Sb, the film's atom first); contacts within 1.17 times their covalent radii and 0.7 Å of both atoms' shortest: N–Sb 0.9 per nm² at 2.24 Å, Ta–S 4.7 per nm² at 2.62–3.15 Å", "structure": {"cell_A": [[0.0, 9.315, 0.0], [-11.481, 0.0, 0.0], [0.0, 0.0, 44.8]], "symbols": "S Sb S In S S In S Sb S S Sb S In S S In S Sb S S Sb S In S S In S Sb S S Sb S In S S In S Sb S S Sb S In S S In S Sb S S Sb S In S S In S Sb S S Sb S In S S In S Sb S S Sb S In S S In S Sb S S Sb S In S S In S Sb S Ta Ta Ta N N N Ta Ta Ta N N N Ta Ta Ta N N N Ta Ta Ta N N N Ta Ta Ta N N N Ta Ta Ta N N N Ta Ta Ta N N N Ta Ta Ta N N N Ta Ta Ta N N N Ta Ta Ta N N N Ta Ta Ta N N N Ta Ta Ta N N N Ta Ta Ta N N N Ta Ta Ta N N N Ta Ta Ta N N N Ta Ta Ta N N N Ta Ta Ta N N N Ta Ta Ta N N N Ta Ta Ta N N N Ta Ta Ta N N N", "substrate_atoms": 90, "positions_from_the_learned_potential_A": [[-4.78, 7.65, 6.52], [-6.69, 9.11, 7.45], [-6.7, 4.52, 7.64], [-4.78, 5.96, 8.53], [-4.78, 1.45, 9.08], [-6.69, 7.77, 9.51], [-6.69, 3.29, 9.86], [-4.78, 4.71, 10.8], [-4.78, 0.22, 11.27], [-6.7, 1.77, 12.01], [-6.7, 6.43, 13.17], [-4.78, 4.9, 13.95], [-4.78, 0.03, 14.36], [-6.7, 7.91, 15.32], [-6.7, 3.18, 15.7], [-4.78, 6.14, 16.14], [-4.78, 1.4, 16.52], [-6.7, 9.28, 17.48], [-6.7, 4.42, 17.89], [-4.78, 2.89, 18.67], [-4.78, 7.54, 19.83], [-6.69, 9.14, 20.58], [-6.7, 4.56, 21.01], [-4.79, 5.97, 21.89], [-4.8, 1.44, 22.39], [-6.72, 7.81, 22.74], [-6.66, 3.3, 23.26], [-4.78, 4.81, 24.14], [-4.8, 9.25, 24.55], [-6.62, 1.57, 25.24], [-0.96, 7.65, 6.52], [-2.86, 9.11, 7.45], [-2.87, 4.52, 7.64], [-0.95, 5.96, 8.53], [-0.96, 1.45, 9.08], [-2.87, 7.77, 9.51], [-2.87, 3.29, 9.86], [-0.95, 4.71, 10.8], [-0.96, 0.22, 11.27], [-2.87, 1.77, 12.01], [-2.87, 6.43, 13.17], [-0.96, 4.9, 13.95], [-0.96, 0.03, 14.36], [-2.87, 7.91, 15.32], [-2.87, 3.18, 15.7], [-0.96, 6.14, 16.14], [-0.96, 1.4, 16.52], [-2.87, 9.28, 17.48], [-2.87, 4.42, 17.89], [-0.96, 2.89, 18.67], [-0.96, 7.54, 19.83], [-2.88, 9.13, 20.56], [-2.86, 4.57, 21.02], [-0.98, 6.0, 21.95], [-1.0, 1.54, 22.29], [-2.83, 7.83, 22.75], [-2.91, 3.3, 23.26], [-0.99, 4.77, 24.18], [-0.97, 0.01, 24.23], [-2.98, 1.56, 25.22], [-8.61, 7.65, 6.52], [-10.52, 9.11, 7.45], [-10.52, 4.52, 7.64], [-8.61, 5.96, 8.53], [-8.61, 1.45, 9.08], [-10.52, 7.77, 9.51], [-10.52, 3.29, 9.86], [-8.61, 4.71, 10.8], [-8.61, 0.22, 11.27], [-10.52, 1.77, 12.01], [-10.52, 6.43, 13.17], [-8.61, 4.9, 13.95], [-8.61, 0.03, 14.36], [-10.52, 7.91, 15.32], [-10.52, 3.18, 15.7], [-8.61, 6.14, 16.14], [-8.61, 1.4, 16.52], [-10.52, 9.28, 17.48], [-10.52, 4.42, 17.89], [-8.61, 2.89, 18.67], [-8.61, 7.54, 19.83], [-10.52, 9.1, 20.43], [-10.53, 4.61, 21.06], [-8.58, 5.99, 21.93], [-8.56, 1.51, 22.29], [-10.53, 7.92, 22.75], [-10.52, 3.4, 23.31], [-8.57, 4.78, 24.18], [-8.61, 9.31, 24.24], [-10.5, 1.55, 25.07], [-4.87, 1.56, 38.28], [-6.31, 7.73, 37.9], [-6.3, 4.74, 37.86], [-4.87, 6.24, 38.13], [-4.87, 9.22, 37.17], [-4.87, 3.22, 37.19], [-4.87, 6.21, 35.69], [-6.3, 3.09, 35.56], [-6.3, 0.03, 35.56], [-4.87, 1.56, 35.0], [-4.87, 4.42, 34.62], [-4.87, 8.01, 34.62], [-4.87, 1.56, 33.0], [-6.3, 7.76, 33.02], [-6.3, 4.66, 33.02], [-4.87, 6.21, 32.47], [-4.87, 9.04, 32.03], [-4.87, 3.38, 32.03], [-4.87, 6.21, 30.37], [-6.3, 3.06, 30.48], [-6.3, 0.04, 30.46], [-4.87, 1.56, 29.79], [-4.87, 4.33, 29.54], [-4.87, 8.1, 29.5], [-4.87, 1.54, 27.75], [-6.31, 7.77, 27.93], [-6.3, 4.58, 27.94], [-4.87, 6.19, 27.7], [-4.86, 8.94, 26.96], [-4.86, 3.39, 27.09], [-7.74, 1.56, 38.28], [-9.18, 7.73, 37.9], [-9.17, 4.74, 37.86], [-7.74, 6.24, 38.13], [-7.74, 9.22, 37.17], [-7.74, 3.22, 37.19], [-7.74, 6.21, 35.69], [-9.17, 3.09, 35.56], [-9.17, 0.03, 35.56], [-7.74, 1.56, 35.0], [-7.74, 4.42, 34.62], [-7.74, 8.01, 34.62], [-7.74, 1.56, 33.0], [-9.17, 7.76, 33.02], [-9.17, 4.66, 33.02], [-7.74, 6.21, 32.47], [-7.74, 9.04, 32.03], [-7.74, 3.38, 32.03], [-7.73, 6.2, 30.37], [-9.17, 3.06, 30.48], [-9.17, 0.04, 30.47], [-7.73, 1.55, 29.8], [-7.74, 4.32, 29.54], [-7.73, 8.09, 29.53], [-7.72, 1.51, 27.72], [-9.18, 7.77, 27.94], [-9.17, 4.59, 27.94], [-7.73, 6.19, 27.71], [-7.77, 8.91, 27.01], [-7.75, 3.4, 27.09], [-10.61, 1.56, 38.28], [-0.57, 7.73, 37.9], [-0.56, 4.74, 37.86], [-10.61, 6.24, 38.13], [-10.61, 9.22, 37.17], [-10.61, 3.22, 37.19], [-10.61, 6.21, 35.69], [-0.56, 3.09, 35.56], [-0.56, 0.03, 35.56], [-10.61, 1.56, 35.0], [-10.61, 4.42, 34.62], [-10.61, 8.01, 34.62], [-10.61, 1.56, 33.0], [-0.56, 7.76, 33.02], [-0.56, 4.66, 33.02], [-10.61, 6.21, 32.47], [-10.61, 9.04, 32.03], [-10.61, 3.38, 32.03], [-10.61, 6.2, 30.38], [-0.56, 3.06, 30.48], [-0.56, 0.04, 30.47], [-10.61, 1.55, 29.81], [-10.61, 4.32, 29.55], [-10.61, 8.08, 29.55], [-10.61, 1.51, 27.7], [-0.55, 7.77, 27.95], [-0.56, 4.59, 27.94], [-10.61, 6.19, 27.71], [-10.61, 8.9, 27.05], [-10.61, 3.42, 27.11], [-2.0, 1.56, 38.28], [-3.44, 7.73, 37.9], [-3.43, 4.74, 37.86], [-2.0, 6.24, 38.13], [-2.0, 9.22, 37.17], [-2.0, 3.22, 37.19], [-2.0, 6.21, 35.69], [-3.43, 3.09, 35.56], [-3.43, 0.03, 35.56], [-2.0, 1.56, 35.0], [-2.0, 4.42, 34.62], [-2.0, 8.01, 34.62], [-2.0, 1.56, 33.0], [-3.43, 7.76, 33.02], [-3.43, 4.66, 33.02], [-2.0, 6.21, 32.47], [-2.0, 9.04, 32.03], [-2.0, 3.38, 32.03], [-2.0, 6.2, 30.38], [-3.43, 3.06, 30.48], [-3.43, 0.04, 30.46], [-2.0, 1.55, 29.8], [-2.0, 4.32, 29.54], [-2.0, 8.09, 29.53], [-2.0, 1.51, 27.71], [-3.41, 7.77, 27.93], [-3.43, 4.58, 27.94], [-2.01, 6.19, 27.71], [-1.97, 8.9, 27.02], [-1.98, 3.4, 27.1]], "relaxed_positions_A": [[-4.78, 7.65, 6.52], [-6.69, 9.11, 7.45], [-6.7, 4.52, 7.64], [-4.78, 5.96, 8.53], [-4.78, 1.45, 9.08], [-6.69, 7.77, 9.51], [-6.69, 3.29, 9.86], [-4.78, 4.71, 10.8], [-4.78, 0.22, 11.27], [-6.7, 1.77, 12.01], [-6.7, 6.43, 13.17], [-4.78, 4.9, 13.95], [-4.78, 0.03, 14.36], [-6.7, 7.91, 15.32], [-6.7, 3.18, 15.7], [-4.78, 6.14, 16.14], [-4.78, 1.4, 16.52], [-6.7, 9.28, 17.48], [-6.7, 4.42, 17.89], [-4.78, 2.89, 18.67], [-4.78, 7.54, 19.83], [-6.68, 9.13, 20.67], [-6.7, 4.54, 20.97], [-4.79, 5.95, 21.89], [-4.8, 1.45, 22.45], [-6.73, 7.76, 22.76], [-6.65, 3.26, 23.23], [-4.79, 4.8, 24.13], [-4.8, 9.21, 24.75], [-6.63, 1.58, 25.34], [-0.96, 7.65, 6.52], [-2.86, 9.11, 7.45], [-2.87, 4.52, 7.64], [-0.95, 5.96, 8.53], [-0.96, 1.45, 9.08], [-2.87, 7.77, 9.51], [-2.87, 3.29, 9.86], [-0.95, 4.71, 10.8], [-0.96, 0.22, 11.27], [-2.87, 1.77, 12.01], [-2.87, 6.43, 13.17], [-0.96, 4.9, 13.95], [-0.96, 0.03, 14.36], [-2.87, 7.91, 15.32], [-2.87, 3.18, 15.7], [-0.96, 6.14, 16.14], [-0.96, 1.4, 16.52], [-2.87, 9.28, 17.48], [-2.87, 4.42, 17.89], [-0.96, 2.89, 18.67], [-0.96, 7.54, 19.83], [-2.89, 9.1, 20.62], [-2.86, 4.55, 20.99], [-0.98, 5.98, 21.95], [-0.99, 1.53, 22.4], [-2.82, 7.79, 22.76], [-2.92, 3.27, 23.25], [-1.0, 4.76, 24.19], [-0.97, -0.03, 24.32], [-2.99, 1.58, 25.33], [-8.61, 7.65, 6.52], [-10.52, 9.11, 7.45], [-10.52, 4.52, 7.64], [-8.61, 5.96, 8.53], [-8.61, 1.45, 9.08], [-10.52, 7.77, 9.51], [-10.52, 3.29, 9.86], [-8.61, 4.71, 10.8], [-8.61, 0.22, 11.27], [-10.52, 1.77, 12.01], [-10.52, 6.43, 13.17], [-8.61, 4.9, 13.95], [-8.61, 0.03, 14.36], [-10.52, 7.91, 15.32], [-10.52, 3.18, 15.7], [-8.61, 6.14, 16.14], [-8.61, 1.4, 16.52], [-10.52, 9.28, 17.48], [-10.52, 4.42, 17.89], [-8.61, 2.89, 18.67], [-8.61, 7.54, 19.83], [-10.52, 9.06, 20.51], [-10.53, 4.58, 21.05], [-8.58, 5.96, 21.92], [-8.56, 1.49, 22.4], [-10.54, 7.87, 22.78], [-10.52, 3.38, 23.34], [-8.56, 4.76, 24.16], [-8.57, 9.28, 24.38], [-10.48, 1.55, 25.18], [-4.88, 1.54, 38.35], [-6.31, 7.72, 37.96], [-6.31, 4.72, 37.93], [-4.88, 6.23, 38.2], [-4.88, 9.21, 37.23], [-4.87, 3.21, 37.25], [-4.88, 6.2, 35.75], [-6.31, 3.07, 35.63], [-6.31, 0.01, 35.62], [-4.88, 1.55, 35.06], [-4.88, 4.4, 34.68], [-4.88, 7.99, 34.69], [-4.88, 1.54, 33.06], [-6.31, 7.75, 33.08], [-6.31, 4.65, 33.08], [-4.88, 6.2, 32.54], [-4.88, 9.03, 32.1], [-4.88, 3.37, 32.1], [-4.88, 6.21, 30.49], [-6.31, 3.08, 30.51], [-6.31, 0.0, 30.5], [-4.88, 1.55, 29.91], [-4.88, 4.38, 29.56], [-4.88, 8.04, 29.52], [-4.88, 1.54, 27.84], [-6.33, 7.73, 27.91], [-6.31, 4.6, 27.91], [-4.88, 6.19, 27.48], [-4.87, 8.95, 26.98], [-4.88, 3.38, 27.11], [-7.75, 1.54, 38.35], [-9.18, 7.72, 37.96], [-9.18, 4.72, 37.93], [-7.75, 6.23, 38.2], [-7.75, 9.21, 37.23], [-7.75, 3.21, 37.25], [-7.75, 6.2, 35.75], [-9.18, 3.07, 35.63], [-9.18, 0.01, 35.62], [-7.75, 1.55, 35.06], [-7.75, 4.4, 34.68], [-7.75, 7.99, 34.69], [-7.75, 1.54, 33.06], [-9.18, 7.75, 33.08], [-9.18, 4.65, 33.08], [-7.75, 6.2, 32.54], [-7.75, 9.03, 32.1], [-7.75, 3.37, 32.1], [-7.74, 6.2, 30.49], [-9.18, 3.08, 30.51], [-9.18, 0.0, 30.51], [-7.75, 1.54, 29.91], [-7.75, 4.37, 29.57], [-7.74, 8.03, 29.55], [-7.72, 1.51, 27.82], [-9.19, 7.74, 27.94], [-9.19, 4.6, 27.92], [-7.73, 6.19, 27.5], [-7.78, 8.92, 27.04], [-7.76, 3.4, 27.12], [-10.62, 1.54, 38.35], [-0.57, 7.72, 37.96], [-0.57, 4.72, 37.93], [-10.62, 6.23, 38.2], [-10.62, 9.21, 37.23], [-10.62, 3.21, 37.25], [-10.62, 6.2, 35.75], [-0.57, 3.07, 35.63], [-0.57, 0.01, 35.62], [-10.62, 1.55, 35.06], [-10.62, 4.4, 34.68], [-10.62, 7.99, 34.69], [-10.62, 1.54, 33.06], [-0.57, 7.75, 33.08], [-0.57, 4.65, 33.08], [-10.62, 6.2, 32.54], [-10.62, 9.03, 32.1], [-10.62, 3.37, 32.1], [-10.62, 6.19, 30.49], [-0.57, 3.07, 30.51], [-0.57, 0.01, 30.51], [-10.62, 1.54, 29.91], [-10.62, 4.36, 29.58], [-10.62, 8.03, 29.57], [-10.62, 1.51, 27.8], [-0.57, 7.74, 27.94], [-0.57, 4.61, 27.93], [-10.61, 6.18, 27.51], [-10.62, 8.9, 27.09], [-10.62, 3.43, 27.14], [-2.01, 1.54, 38.35], [-3.44, 7.72, 37.96], [-3.44, 4.72, 37.93], [-2.01, 6.23, 38.2], [-2.01, 9.21, 37.23], [-2.0, 3.21, 37.25], [-2.01, 6.2, 35.75], [-3.44, 3.07, 35.63], [-3.44, 0.01, 35.62], [-2.01, 1.55, 35.06], [-2.01, 4.4, 34.68], [-2.01, 7.99, 34.69], [-2.01, 1.54, 33.06], [-3.44, 7.75, 33.08], [-3.44, 4.65, 33.08], [-2.01, 6.2, 32.54], [-2.01, 9.03, 32.1], [-2.01, 3.37, 32.1], [-2.01, 6.2, 30.49], [-3.44, 3.08, 30.51], [-3.44, 0.0, 30.5], [-2.01, 1.54, 29.91], [-2.01, 4.37, 29.57], [-2.01, 8.03, 29.56], [-2.03, 1.51, 27.82], [-3.42, 7.73, 27.92], [-3.44, 4.6, 27.91], [-2.02, 6.18, 27.51], [-1.98, 8.91, 27.06], [-1.99, 3.4, 27.13]], "largest_force_eV_per_A": 0.045}, "notes_on_the_results": {"warnings": ["Alone, the slab of TaN has rearranged, moving an atom of Ta by 1.4 Å. Its bare levels are that slab's, and the work is measured against it.", "The joined cell is the search's own, and wasn't started again from the lower bare film, so it may not be the lowest. A lower one would have a higher work, and could have another line-up and dipole.", "The comparison with measurements had each search's own bare slabs and joined cell, so it doesn't test a work that is found this way."], "why_null": "Values of work_of_separation_J_per_m2, electron_barrier_eV, hole_barrier_eV and interface_dipole_eV that aren't known to be sound are left out."}, "run_times": ["structure search with the learned potential PET-MAD and D3 (210 atoms): 426 s on 16 vCPUs (AMD EPYC).", "r²SCAN+rVV10 potentials and edges of a bulk crystal in our DFT code (20 atoms): 7 s on 16 vCPUs (Intel Xeon).", "HSE06 band edges of a bulk crystal in our DFT code (20 atoms): 15 s on 16 vCPUs (AMD EPYC).", "r²SCAN+rVV10 relaxation of a slab in our DFT code, 3 runs (90 to 210 atoms): 65 to 1,099 s each on 16 vCPUs (AMD EPYC).", "r²SCAN+rVV10 single point of a slab in our DFT code (210 atoms): 408 s on 60 vCPUs (AMD EPYC).", "r²SCAN+rVV10 single point of a slab in our DFT code, 2 runs (90 to 120 atoms): 62 to 128 s each on 16 vCPUs (AMD EPYC).", "r²SCAN+rVV10 relaxation of the film that starts from the table's slab in our DFT code (120 atoms): 305 s on 16 vCPUs (Intel Xeon).", "r²SCAN+rVV10 single point of the film that starts from the table's slab in our DFT code (120 atoms): 171 s on 16 vCPUs (Intel Xeon).", "HSE06 band edges of InSbS₃, at listed points and over the zone, in our DFT code (20 atoms): 29 s on 16 vCPUs (AMD EPYC)."]}